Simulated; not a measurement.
{"material": "P-3m1 TiTe₂(0001) on Ia-3 Sc₂O₃(110)", "family": "metals on semiconductors and insulators", "design": {"substrate": "Sc2O3", "film": "TiTe2", "fit": 1}, "method": "One abrupt interface between two stoichiometric slabs in vacuum, at 0 K, with the film strained to the substrate. Indices are on the axes of each space group's standard setting. Each crystal was relaxed beforehand in r²SCAN+rVV10 in VASP. The learned potential PET-MAD ranked its faces and endings, and with D3 chose the arrangement, and but for magnetic metals and some other magnets set the film's thinning and inner displacements and each slab's far face, which DFT holds as they are. r²SCAN+rVV10 in our DFT code (PAW, 480 eV, dipole correction) relaxed up to 6 Å on each side of the interface, and the same atoms of each slab alone, for up to three pairs of endings. The values are those of the pair with the highest work of separation less the cost of its two cuts, which is the potential's less what the bare slabs gain in DFT. Band edges are those of the unstrained bulk crystals in HSE06, plus any spin–orbit shift from r²SCAN in VASP, lined up by the atoms' potentials in each slab's middle, and followed to the interface along any field there.", "check_against_measurements": {"summary": "The barriers were compared with published measurements on 249 pairs, whatever face was measured and with a pair's two barriers related by its measured gap, and were 0.45 eV off for electrons and 0.53 for holes (root mean square), with the largest misses on wide gaps. Their differences between two substrates under one metal beat predicting none, though for electrons only narrowly without the gaps of over 5 eV, but those between two metals on one substrate didn't: they were 0.44 eV off against 0.38, though 70% of those measured at 0.2 eV or more had the right sign. The works were compared with those of 62 pairs, mostly from liquid drops on ceramics or glass and then raised by 28% (the median by which the solid metals' calculated surface energies exceed their liquids' measured surface tensions), and were 0.76 J/m² too high on average, most of all on nitrides, SiC and diamond, and their differences were worse than predicting none (1.04 against 0.54 J/m²). The dipole is unchecked. Where two metals' barriers were calculated to differ by 0.65 eV or more, the measured difference was typically a third of that, so a ranking of metals is the calculation's, and may not hold in real contacts. The 25 electron barriers that were calculated at 0.6 eV or less, with 1.5 eV or more for holes, were 0.5 eV too low on average. About a fifth of the library was added after this comparison: most of its magnets, ordered alloys and semimetals, every crystal of over 24 atoms, and those with Pr, Nd or a noble gas. Eleven electron barriers with those metals, seven of them Cr's, were then 0.77 eV off, or 0.43 without Cr on BN, which was 2.2 eV too low. Three more were stopped unfinished.", "properties": {"electron barrier": {"bar": "missed, with an error in a change of substrate of 0.63 eV, against a bar of 0.40 and 1.31 for predicting no change", "least_change_taken_as_resolved": "0.65 eV"}, "hole barrier": {"bar": "missed, with an error in a change of substrate of 0.80 eV, against a bar of 0.40 and 1.71 for predicting no change", "least_change_taken_as_resolved": "0.8 eV"}}, "failed": {"a barrier's change between two metals on one substrate": "an error of 0.44 eV, against a bar of 0.40 and 0.38 for predicting no change", "work of separation": "an error in a change of 1.04 J/m², against a bar of 0.45 and 0.54 for predicting no change"}}, "known_limit": "Against measurements of liquid metals on crystals with a gap, this method's works of separation did worse than predicting no change. They are those of ideal, clean faces, and can be many times the measured ones, above all on diamond, SiC and nitrides.", "warnings": ["Only those faces of Sc₂O₃ that have small cells were tried, so it may have one of lower energy.", "Nothing tests how far the two crystals would react in time, or whether this interface could be grown. Other faces, endings or oxygen contents can give very different values."], "substrate": {"formula": "Sc2O3", "space_group": "Ia-3", "lattice_lengths_A": [9.841, 9.841, 9.841], "face": "(110)", "cells_in_the_ending": 1, "outer_planes_before_relaxing": "ScO₃, Sc₃O₂ at 0.4 Å, O at 0.6 Å, Sc₃O₃ at 2.0 Å", "on_the_relaxed_bare_face": "each element's outermost atom lies at a depth of 0.0 Å for O and 0.3 Å for Sc", "hse06_gap_eV": 5.69, "r2scan_rvv10_gap_without_spin_orbit_coupling_eV": 4.42, "spin_orbit_coupling_included": false, "bare_ionisation_energy_eV": 6.65, "bare_electron_affinity_eV": 0.97}, "film": {"formula": "TiTe2", "space_group": "P-3m1", "lattice_lengths_A": [3.782, 3.782, 6.66], "face": "(0001)", "cells_in_the_ending": 1, "outer_planes_before_relaxing": "Te, Ti at 1.7 Å", "on_the_relaxed_bare_face": "each element's outermost atom lies at a depth of 0.0 Å for Te and 1.7 Å for Ti", "note": "The lattice lengths are the unstrained crystal's, and the bare levels the strained film's.", "bare_work_function_eV": 5.01}, "fit": "11 cells of TiTe₂(0001) on 2 of Sc₂O₃(110), with [5-4-10] along [001], in 137.0 Å² and 306 atoms; the film is strained by +3.5% and −2.9% in the plane and +0.1% along its normal", "values": {"electron_barrier_eV": 3.8, "hole_barrier_eV": 1.88, "work_of_separation_J_per_m2": 0.42, "shortest_distance_across_A": 3.03, "interface_dipole_eV": 0.24}, "standard_errors": {"electron_barrier_eV": 0.07, "hole_barrier_eV": 0.07, "interface_dipole_eV": 0.01, "shortest_distance_across_A": 0.05}, "definitions": {"electron_barrier_eV": "The substrate's conduction edge less the Fermi level.", "hole_barrier_eV": "The Fermi level less the substrate's valence edge.", "work_of_separation_J_per_m2": "The energy to part the interface into two relaxed slabs, with the film still strained.", "shortest_distance_across_A": "The shortest distance between an atom of the substrate and one of the film.", "interface_dipole_eV": "How far joining raises the film's levels against the substrate's, from where a common vacuum level puts them.", "standard_errors": "Rough allowances for tied endings, a field in a slab, charge in r²SCAN's bands or a semimetal's gap on the k-mesh. They aren't statistical, and leave out the method's own error."}, "search": ["the learned potential PET-MAD, with D3's dispersion, relaxed 64 placings of 2 pairs of endings, and has a work of separation of 0.57 J/m² for this one", "Sc₂O₃ ends, before relaxing and in one cell of its face, in ScO₃, Sc₃O₂ at 0.4 Å, O at 0.6 Å, Sc₃O₃ at 2.0 Å", "TiTe₂ ends, before relaxing and in one cell of its face, in Te, Ti at 1.7 Å"], "other_endings": ["in the same DFT with Sc₂O₃ ending in Sc₃O₃, ScO₃ at 0.4 Å, ScO₃ at 1.8 Å, Sc₃O₂ at 2.1 Å, which ranks 0.00 J/m² behind: electron barrier 3.93 eV, hole barrier 1.75 eV, dipole +0.26 eV and work of separation 0.42 J/m², with a bare ionisation energy of 6.50 eV for Sc₂O₃ and Te–O nearest across (its joined cell's furthest atom, of Sc, moved 0.32 Å)", "another pair of endings ties with the first, in this ranking or in the potential's alone, so its values could have come first"], "bonding": "shortest distance across 3.03 Å (Te–O, the film's atom first); contacts within 1.17 times their covalent radii and 0.7 Å of both atoms' shortest: Te–Sc 5.1 per nm² at 3.07–3.46 Å", "structure": {"cell_A": [[5.682, 8.035, 0.0], [-11.364, 8.035, 0.0], [0.0, 0.0, 46.08]], "symbols": "Sc O O O Sc Sc O O O Sc O Sc O O Sc Sc O Sc O O Sc O O O Sc Sc O O O Sc O Sc O O Sc Sc O Sc O O Sc O O O Sc Sc O O O Sc O Sc O O Sc Sc O Sc O O Sc O O O Sc Sc O O O Sc O Sc O O Sc Sc O Sc O O Sc O O O Sc Sc O O O Sc O Sc O O Sc Sc O Sc O O Sc O O O Sc Sc O O O Sc O Sc O O Sc Sc O Sc O O Sc O O O Sc Sc O O O Sc O Sc O O Sc Sc O Sc O O Sc O O O Sc Sc O O O Sc O Sc O O Sc Sc O Sc O O Sc O O O Sc Sc O O O Sc O Sc O O Sc Sc O Sc O O Sc O O O Sc Sc O O O Sc O Sc O O Sc Sc O Sc O O Sc O O O Sc Sc O O O Sc O Sc O O Sc Sc O Sc O O Sc O O O Sc Sc O O O Sc O Sc O O Sc Sc O Sc O O Te Ti Te Te Ti Te Te Ti Te Te Ti Te Te Ti Te Te Ti Te Te Ti Te Te Ti Te Te Ti Te Te Ti Te Te Ti Te Te Ti Te Te Ti Te Te Ti Te Te Ti Te Te Ti Te Te Ti Te Te Ti Te Te Ti Te Te Ti Te Te Ti Te Te Ti Te", "substrate_atoms": 240, "positions_from_the_learned_potential_A": [[-6.74, 10.98, 7.14], [0.31, 6.83, 7.02], [0.88, 1.27, 7.03], [-6.11, 9.03, 7.11], [-4.04, 9.32, 7.33], [1.64, 5.37, 7.3], [4.83, 7.36, 7.38], [-4.84, 11.33, 7.34], [-7.8, 12.74, 7.18], [-1.62, 7.32, 7.47], [0.82, 4.05, 8.51], [-7.28, 8.19, 8.52], [-7.83, 10.31, 8.66], [-4.99, 13.75, 8.81], [1.43, 2.04, 8.83], [-7.04, 14.06, 8.76], [2.2, 6.37, 8.93], [-1.22, 3.91, 9.13], [-3.48, 9.86, 9.19], [-9.35, 8.08, 9.18], [1.65, 4.88, 10.4], [4.86, 7.3, 10.44], [-6.51, 8.75, 10.43], [-7.59, 12.83, 10.51], [-7.3, 10.77, 10.64], [-1.64, 6.75, 10.61], [-5.27, 11.19, 10.7], [1.9, 2.85, 10.77], [-0.4, 5.02, 10.77], [-4.48, 9.17, 10.86], [-0.67, 7.93, 12.01], [4.06, 6.17, 12.08], [1.9, 5.99, 12.08], [-0.41, 2.16, 12.26], [-1.42, 4.02, 12.33], [-7.1, 8.04, 12.33], [-5.27, 13.92, 12.4], [-9.74, 9.9, 12.58], [-7.58, 10.08, 12.58], [-5.01, 8.14, 12.65], [-1.22, 6.89, 13.82], [-5.27, 11.06, 13.91], [-7.58, 13.25, 13.91], [-0.41, 4.89, 13.98], [1.62, 5.31, 14.07], [-4.06, 9.33, 14.07], [1.9, 3.25, 14.16], [0.82, 7.31, 14.23], [-10.55, 8.76, 14.23], [-7.31, 11.19, 14.32], [3.66, 8.03, 15.49], [-4.46, 12.2, 15.56], [-2.17, 6.26, 15.56], [-7.85, 9.71, 15.74], [4.26, 6.03, 15.81], [1.42, 2.01, 15.81], [-0.67, 2.34, 15.88], [1.62, 7.89, 16.06], [2.17, 5.8, 16.06], [-6.5, 12.06, 16.13], [-4.06, 8.9, 17.3], [2.02, 3.29, 17.39], [-0.82, 4.74, 17.39], [-10.43, 8.8, 17.46], [-1.62, 6.74, 17.55], [-7.31, 10.76, 17.55], [0.41, 7.17, 17.64], [4.74, 6.84, 17.71], [-6.09, 9.03, 17.71], [1.22, 5.17, 17.8], [-6.35, 11.95, 18.97], [1.22, 2.15, 19.04], [-3.78, 10.0, 19.04], [2.43, 6.17, 19.22], [-7.1, 8.04, 19.29], [-1.42, 4.02, 19.29], [-8.11, 9.9, 19.36], [-6.9, 13.92, 19.54], [-1.9, 6.07, 19.54], [0.67, 4.12, 19.61], [-6.9, 10.91, 20.78], [0.41, 7.04, 20.87], [-10.43, 9.24, 20.87], [-6.09, 8.9, 20.94], [-4.06, 9.33, 21.03], [1.62, 5.31, 21.03], [4.74, 7.27, 21.12], [-4.86, 11.33, 21.19], [-7.7, 12.78, 21.19], [-1.62, 7.17, 21.28], [0.8, 4.03, 22.42], [-7.32, 8.19, 22.51], [-7.86, 10.27, 22.48], [-5.01, 13.73, 22.7], [1.42, 2.01, 22.74], [-7.09, 14.07, 22.76], [2.18, 6.37, 22.8], [-1.2, 3.88, 22.98], [-3.5, 9.82, 23.0], [-9.35, 8.03, 23.1], [1.66, 4.93, 24.25], [4.87, 7.32, 24.36], [-6.46, 8.79, 24.27], [-7.59, 12.84, 24.35], [-7.28, 10.79, 24.49], [-1.64, 6.75, 24.6], [-5.23, 11.18, 24.59], [1.92, 2.84, 24.59], [-0.41, 5.02, 24.67], [-4.39, 9.2, 24.86], [-0.71, 8.0, 25.91], [4.0, 6.26, 25.93], [1.91, 6.08, 25.87], [-0.31, 2.27, 26.2], [-1.36, 4.06, 26.1], [1.45, 8.07, 26.09], [-5.45, 13.65, 26.23], [-9.66, 9.82, 26.27], [-7.61, 10.07, 26.35], [-5.04, 8.11, 26.46], [-3.9, 2.94, 7.14], [-8.21, 6.83, 7.02], [-1.96, 9.31, 7.03], [2.41, 9.03, 7.11], [-1.2, 1.28, 7.33], [-6.88, 5.37, 7.3], [-3.7, 7.36, 7.38], [-2.0, 3.29, 7.34], [-4.96, 4.7, 7.18], [-10.14, 7.32, 7.47], [-2.02, 12.08, 8.51], [1.24, 8.19, 8.52], [0.69, 10.31, 8.66], [-2.15, 5.71, 8.81], [-1.41, 10.08, 8.83], [-4.2, 6.02, 8.76], [-6.32, 6.37, 8.93], [-4.06, 11.95, 9.13], [-0.64, 1.82, 9.19], [-0.83, 8.08, 9.18], [-6.88, 4.88, 10.4], [-3.66, 7.3, 10.44], [2.01, 8.75, 10.43], [-4.75, 4.79, 10.51], [1.22, 10.77, 10.64], [-4.48, 14.79, 10.61], [-2.43, 3.16, 10.7], [-0.94, 10.89, 10.77], [-3.24, 13.06, 10.77], [4.05, 9.17, 10.86], [-9.19, 7.93, 12.01], [-4.46, 6.17, 12.08], [-6.62, 5.99, 12.08], [-3.25, 10.19, 12.26], [-4.26, 12.05, 12.33], [1.42, 8.04, 12.33], [-2.43, 5.88, 12.4], [-1.22, 9.9, 12.58], [0.94, 10.08, 12.58], [3.51, 8.14, 12.65], [-9.74, 6.89, 13.82], [-2.43, 3.02, 13.91], [-4.74, 5.22, 13.91], [-3.25, 12.92, 13.98], [-6.9, 5.31, 14.07], [-1.22, 1.29, 14.07], [-0.94, 11.28, 14.16], [-7.7, 7.31, 14.23], [-2.02, 8.76, 14.23], [-4.46, 3.16, 14.32], [-4.86, 8.03, 15.49], [-1.62, 4.16, 15.56], [-5.01, 14.29, 15.56], [0.67, 9.71, 15.74], [-4.26, 6.03, 15.81], [-1.42, 10.04, 15.81], [-3.51, 10.37, 15.88], [-6.9, 7.89, 16.06], [-6.35, 5.8, 16.06], [-3.66, 4.02, 16.13], [-1.22, 0.86, 17.3], [-0.82, 11.33, 17.39], [-3.66, 12.78, 17.39], [-1.9, 8.8, 17.46], [-4.46, 14.78, 17.55], [1.22, 10.76, 17.55], [-8.11, 7.17, 17.64], [-3.78, 6.84, 17.71], [2.43, 9.03, 17.71], [-7.31, 5.17, 17.8], [-3.51, 3.92, 18.97], [-1.62, 10.19, 19.04], [-0.94, 1.97, 19.04], [-6.09, 6.17, 19.22], [1.42, 8.04, 19.29], [-4.26, 12.05, 19.29], [0.41, 9.9, 19.36], [-4.06, 5.88, 19.54], [-4.74, 14.1, 19.54], [-2.17, 12.15, 19.61], [-4.06, 2.87, 20.78], [-8.11, 7.04, 20.87], [-1.9, 9.24, 20.87], [2.43, 8.9, 20.94], [-1.22, 1.29, 21.03], [-6.9, 5.31, 21.03], [-3.78, 7.27, 21.12], [-2.02, 3.29, 21.19], [-4.86, 4.74, 21.19], [-10.15, 7.17, 21.28], [-2.04, 12.07, 22.42], [1.21, 8.19, 22.51], [0.66, 10.27, 22.48], [-2.16, 5.7, 22.69], [-1.42, 10.04, 22.74], [-4.25, 6.03, 22.75], [-6.35, 6.37, 22.8], [-4.04, 11.92, 22.98], [-0.67, 1.79, 23.01], [-0.82, 8.04, 23.09], [-6.87, 4.92, 24.26], [-3.64, 7.32, 24.33], [2.05, 8.81, 24.29], [-4.74, 4.8, 24.34], [1.24, 10.8, 24.51], [-4.49, 14.77, 24.61], [-2.37, 3.15, 24.63], [-0.94, 10.87, 24.59], [-3.26, 13.04, 24.69], [-1.55, 1.18, 24.89], [-9.22, 7.95, 25.93], [-4.48, 6.25, 25.89], [-6.58, 6.05, 25.87], [-3.18, 10.29, 26.16], [-4.26, 12.05, 26.1], [-7.04, 8.04, 26.07], [-2.56, 5.65, 26.22], [-1.16, 9.87, 26.29], [0.87, 10.13, 26.38], [3.45, 8.13, 26.5], [-6.85, 9.52, 39.06], [-4.79, 8.76, 37.35], [-6.36, 7.27, 35.65], [-6.87, 9.41, 32.49], [-4.82, 8.67, 30.74], [-6.46, 7.18, 29.15], [-10.47, 8.79, 39.06], [-8.41, 8.03, 37.35], [-4.3, 14.57, 35.65], [-10.54, 8.67, 32.57], [-8.49, 7.89, 30.89], [-4.33, 14.49, 29.12], [-5.82, 13.17, 39.06], [-3.76, 12.41, 37.35], [-5.33, 10.92, 35.65], [-5.85, 13.04, 32.51], [-3.82, 12.31, 30.76], [-5.4, 10.82, 29.02], [-1.69, 3.68, 39.06], [0.37, 2.92, 37.35], [-1.2, 1.42, 35.65], [-1.79, 3.61, 32.52], [0.23, 2.79, 30.88], [-1.24, 1.29, 29.15], [2.96, 8.06, 39.06], [5.02, 7.3, 37.35], [3.45, 5.8, 35.65], [2.89, 7.92, 32.5], [4.99, 7.19, 30.81], [3.43, 5.68, 29.1], [1.93, 4.41, 39.06], [-7.37, 11.68, 37.35], [-8.94, 10.19, 35.65], [1.88, 4.27, 32.51], [-7.39, 11.57, 30.8], [-9.04, 10.09, 29.23], [-4.27, 6.6, 39.06], [-2.21, 5.84, 37.35], [-3.78, 4.34, 35.65], [-4.32, 6.5, 32.45], [-2.29, 5.75, 30.73], [-3.83, 4.2, 29.05], [0.38, 10.98, 39.06], [2.44, 10.22, 37.35], [0.87, 8.73, 35.65], [0.31, 10.85, 32.46], [2.41, 10.09, 30.8], [0.86, 8.56, 29.14], [-0.65, 7.33, 39.06], [1.41, 6.57, 37.35], [-0.16, 5.07, 35.65], [-0.73, 7.2, 32.46], [1.36, 6.38, 30.81], [-0.2, 4.94, 29.06], [-7.89, 5.87, 39.06], [-5.82, 5.11, 37.35], [-1.71, 11.65, 35.65], [-7.91, 5.7, 32.5], [-5.84, 4.98, 30.76], [-1.73, 11.56, 29.03], [-3.24, 10.25, 39.06], [-1.18, 9.49, 37.35], [-2.75, 8.0, 35.65], [-3.28, 10.14, 32.46], [-1.25, 9.34, 30.75], [-2.81, 7.89, 29.01]], "relaxed_positions_A": [[-6.74, 10.98, 7.14], [0.31, 6.83, 7.02], [0.88, 1.27, 7.03], [-6.11, 9.03, 7.11], [-4.04, 9.32, 7.33], [1.64, 5.37, 7.3], [4.83, 7.36, 7.38], [-4.84, 11.33, 7.34], [-7.8, 12.74, 7.18], [-1.62, 7.32, 7.47], [0.82, 4.05, 8.51], [-7.28, 8.19, 8.52], [-7.83, 10.31, 8.66], [-4.99, 13.75, 8.81], [1.43, 2.04, 8.83], [-7.04, 14.06, 8.76], [2.2, 6.37, 8.93], [-1.22, 3.91, 9.13], [-3.48, 9.86, 9.19], [-9.35, 8.08, 9.18], [1.65, 4.88, 10.4], [4.86, 7.3, 10.44], [-6.51, 8.75, 10.43], [-7.59, 12.83, 10.51], [-7.3, 10.77, 10.64], [-1.64, 6.75, 10.61], [-5.27, 11.19, 10.7], [1.9, 2.85, 10.77], [-0.4, 5.02, 10.77], [-4.48, 9.17, 10.86], [-0.67, 7.93, 12.01], [4.06, 6.17, 12.08], [1.9, 5.99, 12.08], [-0.41, 2.16, 12.26], [-1.42, 4.02, 12.33], [-7.1, 8.04, 12.33], [-5.27, 13.92, 12.4], [-9.74, 9.9, 12.58], [-7.58, 10.08, 12.58], [-5.01, 8.14, 12.65], [-1.22, 6.89, 13.82], [-5.27, 11.06, 13.91], [-7.58, 13.25, 13.91], [-0.41, 4.89, 13.98], [1.62, 5.31, 14.07], [-4.06, 9.33, 14.07], [1.9, 3.25, 14.16], [0.82, 7.31, 14.23], [-10.55, 8.76, 14.23], [-7.31, 11.19, 14.32], [3.66, 8.03, 15.49], [-4.46, 12.2, 15.56], [-2.17, 6.26, 15.56], [-7.85, 9.71, 15.74], [4.26, 6.03, 15.81], [1.42, 2.01, 15.81], [-0.67, 2.34, 15.88], [1.62, 7.89, 16.06], [2.17, 5.8, 16.06], [-6.5, 12.06, 16.13], [-4.06, 8.9, 17.3], [2.02, 3.29, 17.39], [-0.82, 4.74, 17.39], [-10.43, 8.8, 17.46], [-1.62, 6.74, 17.55], [-7.31, 10.76, 17.55], [0.41, 7.17, 17.64], [4.74, 6.84, 17.71], [-6.09, 9.03, 17.71], [1.22, 5.17, 17.8], [-6.35, 11.95, 18.97], [1.22, 2.15, 19.04], [-3.78, 10.0, 19.04], [2.43, 6.17, 19.22], [-7.1, 8.04, 19.29], [-1.42, 4.02, 19.29], [-8.11, 9.9, 19.36], [-6.9, 13.92, 19.54], [-1.9, 6.07, 19.54], [0.67, 4.12, 19.61], [-6.9, 10.91, 20.78], [0.41, 7.04, 20.87], [-10.43, 9.24, 20.87], [-6.09, 8.9, 20.94], [-4.06, 9.33, 21.03], [1.62, 5.31, 21.03], [4.74, 7.27, 21.12], [-4.86, 11.33, 21.19], [-7.7, 12.78, 21.19], [-1.62, 7.17, 21.28], [0.8, 4.03, 22.43], [-7.31, 8.18, 22.5], [-7.86, 10.27, 22.49], [-5.01, 13.74, 22.71], [1.42, 2.01, 22.73], [-7.09, 14.07, 22.75], [2.18, 6.38, 22.82], [-1.2, 3.87, 22.97], [-3.5, 9.82, 23.02], [-9.35, 8.03, 23.11], [1.66, 4.93, 24.25], [4.87, 7.33, 24.38], [-6.46, 8.79, 24.29], [-7.59, 12.83, 24.36], [-7.29, 10.78, 24.49], [-1.64, 6.75, 24.58], [-5.23, 11.18, 24.6], [1.92, 2.83, 24.59], [-0.41, 5.03, 24.67], [-4.4, 9.2, 24.86], [-0.71, 7.99, 25.92], [4.0, 6.25, 25.92], [1.91, 6.08, 25.88], [-0.32, 2.28, 26.23], [-1.38, 4.06, 26.08], [1.44, 8.07, 26.09], [-5.46, 13.64, 26.28], [-9.65, 9.82, 26.26], [-7.63, 10.07, 26.39], [-5.05, 8.11, 26.49], [-3.9, 2.94, 7.14], [-8.21, 6.83, 7.02], [-1.96, 9.31, 7.03], [2.41, 9.03, 7.11], [-1.2, 1.28, 7.33], [-6.88, 5.37, 7.3], [-3.7, 7.36, 7.38], [-2.0, 3.29, 7.34], [-4.96, 4.7, 7.18], [-10.14, 7.32, 7.47], [-2.02, 12.08, 8.51], [1.24, 8.19, 8.52], [0.69, 10.31, 8.66], [-2.15, 5.71, 8.81], [-1.41, 10.08, 8.83], [-4.2, 6.02, 8.76], [-6.32, 6.37, 8.93], [-4.06, 11.95, 9.13], [-0.64, 1.82, 9.19], [-0.83, 8.08, 9.18], [-6.88, 4.88, 10.4], [-3.66, 7.3, 10.44], [2.01, 8.75, 10.43], [-4.75, 4.79, 10.51], [1.22, 10.77, 10.64], [-4.48, 14.79, 10.61], [-2.43, 3.16, 10.7], [-0.94, 10.89, 10.77], [-3.24, 13.06, 10.77], [4.05, 9.17, 10.86], [-9.19, 7.93, 12.01], [-4.46, 6.17, 12.08], [-6.62, 5.99, 12.08], [-3.25, 10.19, 12.26], [-4.26, 12.05, 12.33], [1.42, 8.04, 12.33], [-2.43, 5.88, 12.4], [-1.22, 9.9, 12.58], [0.94, 10.08, 12.58], [3.51, 8.14, 12.65], [-9.74, 6.89, 13.82], [-2.43, 3.02, 13.91], [-4.74, 5.22, 13.91], [-3.25, 12.92, 13.98], [-6.9, 5.31, 14.07], [-1.22, 1.29, 14.07], [-0.94, 11.28, 14.16], [-7.7, 7.31, 14.23], [-2.02, 8.76, 14.23], [-4.46, 3.16, 14.32], [-4.86, 8.03, 15.49], [-1.62, 4.16, 15.56], [-5.01, 14.29, 15.56], [0.67, 9.71, 15.74], [-4.26, 6.03, 15.81], [-1.42, 10.04, 15.81], [-3.51, 10.37, 15.88], [-6.9, 7.89, 16.06], [-6.35, 5.8, 16.06], [-3.66, 4.02, 16.13], [-1.22, 0.86, 17.3], [-0.82, 11.33, 17.39], [-3.66, 12.78, 17.39], [-1.9, 8.8, 17.46], [-4.46, 14.78, 17.55], [1.22, 10.76, 17.55], [-8.11, 7.17, 17.64], [-3.78, 6.84, 17.71], [2.43, 9.03, 17.71], [-7.31, 5.17, 17.8], [-3.51, 3.92, 18.97], [-1.62, 10.19, 19.04], [-0.94, 1.97, 19.04], [-6.09, 6.17, 19.22], [1.42, 8.04, 19.29], [-4.26, 12.05, 19.29], [0.41, 9.9, 19.36], [-4.06, 5.88, 19.54], [-4.74, 14.1, 19.54], [-2.17, 12.15, 19.61], [-4.06, 2.87, 20.78], [-8.11, 7.04, 20.87], [-1.9, 9.24, 20.87], [2.43, 8.9, 20.94], [-1.22, 1.29, 21.03], [-6.9, 5.31, 21.03], [-3.78, 7.27, 21.12], [-2.02, 3.29, 21.19], [-4.86, 4.74, 21.19], [-10.15, 7.17, 21.28], [-2.04, 12.07, 22.43], [1.21, 8.19, 22.5], [0.67, 10.27, 22.5], [-2.16, 5.7, 22.7], [-1.42, 10.04, 22.73], [-4.25, 6.03, 22.74], [-6.35, 6.37, 22.82], [-4.04, 11.91, 22.97], [-0.67, 1.78, 23.03], [-0.82, 8.04, 23.1], [-6.87, 4.92, 24.25], [-3.65, 7.32, 24.35], [2.06, 8.81, 24.31], [-4.75, 4.79, 24.34], [1.23, 10.79, 24.5], [-4.49, 14.77, 24.59], [-2.38, 3.15, 24.62], [-0.93, 10.86, 24.59], [-3.26, 13.05, 24.69], [-1.56, 1.18, 24.89], [-9.22, 7.95, 25.94], [-4.49, 6.24, 25.88], [-6.58, 6.04, 25.89], [-3.18, 10.3, 26.2], [-4.26, 12.05, 26.07], [-7.05, 8.04, 26.07], [-2.59, 5.63, 26.25], [-1.16, 9.86, 26.28], [0.86, 10.13, 26.41], [3.44, 8.14, 26.54], [-6.87, 9.54, 39.21], [-4.81, 8.78, 37.5], [-6.38, 7.28, 35.8], [-6.89, 9.4, 32.54], [-4.84, 8.66, 30.81], [-6.46, 7.16, 29.19], [-10.49, 8.81, 39.21], [-8.43, 8.05, 37.5], [-4.32, 14.59, 35.8], [-10.55, 8.65, 32.6], [-8.49, 7.88, 30.92], [-4.35, 14.48, 29.14], [-5.84, 13.19, 39.21], [-3.78, 12.43, 37.5], [-5.35, 10.94, 35.8], [-5.87, 13.05, 32.54], [-3.84, 12.32, 30.79], [-5.42, 10.8, 29.09], [-1.71, 3.7, 39.21], [0.35, 2.94, 37.5], [-1.22, 1.44, 35.8], [-1.8, 3.58, 32.56], [0.23, 2.77, 30.93], [-1.26, 1.28, 29.15], [2.94, 8.08, 39.21], [5.0, 7.32, 37.5], [3.43, 5.82, 35.8], [2.89, 7.92, 32.55], [4.96, 7.19, 30.84], [3.4, 5.66, 29.15], [1.91, 4.43, 39.21], [-7.4, 11.7, 37.5], [-8.97, 10.21, 35.8], [1.86, 4.26, 32.56], [-7.42, 11.57, 30.87], [-9.05, 10.07, 29.26], [-4.29, 6.62, 39.21], [-2.23, 5.86, 37.5], [-3.8, 4.36, 35.8], [-4.34, 6.49, 32.51], [-2.3, 5.74, 30.82], [-3.84, 4.2, 29.12], [0.36, 11.0, 39.21], [2.42, 10.24, 37.5], [0.85, 8.75, 35.8], [0.3, 10.84, 32.51], [2.4, 10.08, 30.84], [0.84, 8.55, 29.19], [-0.68, 7.35, 39.21], [1.39, 6.59, 37.5], [-0.18, 5.09, 35.8], [-0.73, 7.2, 32.52], [1.34, 6.39, 30.87], [-0.23, 4.92, 29.14], [-7.91, 5.89, 39.21], [-5.85, 5.13, 37.5], [-1.73, 11.67, 35.8], [-7.94, 5.7, 32.54], [-5.86, 4.98, 30.83], [-1.75, 11.54, 29.1], [-3.26, 10.27, 39.21], [-1.2, 9.51, 37.5], [-2.77, 8.02, 35.8], [-3.29, 10.14, 32.5], [-1.26, 9.34, 30.8], [-2.82, 7.87, 29.08]], "largest_force_eV_per_A": 0.073}, "run_times": ["structure search with the learned potential PET-MAD and D3 (306 atoms): 647 s on 16 vCPUs (AMD EPYC).", "r²SCAN+rVV10 potentials and edges of a bulk crystal in our DFT code (40 atoms): 10 s on 16 vCPUs (Intel Xeon).", "HSE06 band edges of a bulk crystal in our DFT code (40 atoms): 41 s on 60 vCPUs (AMD EPYC).", "r²SCAN+rVV10 relaxation of a slab in our DFT code, 5 runs (66 to 306 atoms): 93 to 3,459 s each on 16 vCPUs (Intel Xeon).", "r²SCAN+rVV10 single point of a slab in our DFT code, 2 runs (306 atoms): 384 to 708 s each on 60 vCPUs (AMD EPYC, Intel Xeon).", "r²SCAN+rVV10 single point of a slab in our DFT code, 3 runs (66 to 240 atoms): 67 to 407 s each on 16 vCPUs (AMD EPYC, Intel Xeon)."]}